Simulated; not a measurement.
{"series": "The slip by 1/6[1 1 -2] on (1 1 1), in the glide set in zinc-blende AlAs, by biaxial strain", "what_changes": "the biaxial strain", "about": "These values are gathered from the members' own records, and the series may have further members that aren't given here. A pair of members is compared in the methods that have both. The methods disagree on it if two put it in opposite orders, each by more than any stated margin, and it's otherwise too close to tell if one is within that margin. Signs are counted likewise. A percentage is null where the mean size is within the margin. Agreement between methods doesn't show that they're right.", "quantities": [{"quantity": "the highest energy on the straight path, in mJ/m²", "methods_and_checks": [{"for": ["−2% of biaxial strain", "+2% of biaxial strain"], "about": "r²SCAN relaxed a member in the DFT code, with plane waves and PAW, and any other functional is a single point on that structure, scaled to its own volume but for HSE06 and TASK. The strain lies in the fault's plane, and the crystal is free along the normal. The energy of slip hasn't been checked against measurements. The effect of strain or of carriers hasn't been checked against measurements."}, {"for": ["none"], "about": "r²SCAN relaxed a member in the DFT code, with plane waves and PAW, and any other functional is a single point on that structure, scaled to its own volume but for HSE06 and TASK. The energy of slip hasn't been checked against measurements."}], "members": [{"member": "−2% of biaxial strain", "r2SCAN": 1450.0, "HSE06": 1460.0, "PBEsol": 1385.0, "LDA": 1429.0}, {"member": "none", "r2SCAN": 1344.0, "HSE06": 1358.0, "PBEsol": 1297.0, "LDA": 1338.0}, {"member": "+2% of biaxial strain", "r2SCAN": 1233.0, "HSE06": 1249.0, "PBEsol": 1200.0, "LDA": 1238.0}], "agreement": {"margin": 5.0, "all methods": {"on_each_member's_sign": {"agree": 3, "disagree": 0}, "on_each_pair's_order": {"agree": 3, "disagree": 0}}, "HSE06 against r2SCAN": {"on_each_member's_sign": {"agree": 3, "disagree": 0}, "on_each_pair's_order": {"agree": 3, "disagree": 0}, "mean_difference": 13.3, "mean_absolute_difference_as_percent_of_the_mean_size": 1.0, "mean_absolute_difference_in_changes_between_members_as_percent_of_their_mean_size": 2.8}, "PBEsol against r2SCAN": {"on_each_member's_sign": {"agree": 3, "disagree": 0}, "on_each_pair's_order": {"agree": 3, "disagree": 0}, "mean_difference": -48.3, "mean_absolute_difference_as_percent_of_the_mean_size": 3.6, "mean_absolute_difference_in_changes_between_members_as_percent_of_their_mean_size": 14.7}, "LDA against r2SCAN": {"on_each_member's_sign": {"agree": 3, "disagree": 0}, "on_each_pair's_order": {"agree": 3, "disagree": 0}, "mean_difference": -7.33, "mean_absolute_difference_as_percent_of_the_mean_size": 0.8, "mean_absolute_difference_in_changes_between_members_as_percent_of_their_mean_size": 12.0}}}]}